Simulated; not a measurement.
{"formula": "Ag6Ga", "space_group": "R-3", "property": "Bader charges", "method": {"name": "r²SCAN, with Bader's analysis of the density", "program": "our DFT code", "known_error": "In our tests on over 100 crystals, our DFT code's and VASP's mean charges of an element differed by 0.01 e in the median, and by about 0.3 e at most, in perchlorates, where our DFT code's match a calculation with all the electrons."}, "notes": ["A Bader charge is not an oxidation state: in a salt it's usually smaller, and in an alloy it also counts how the atoms share the space.", "Our own script averages the atoms' charges, and gives any maximum of the density on a bond between two like atoms of a non-metal or metalloid to those atoms.", "Electrons between the atoms, as in an electride, count as an atom's unless the density has a maximum there."], "values": {"mean_charges_e": {"Ag": -0.04, "Ga": 0.23}, "mean_basin_volumes_Å3": {"Ag": 17.5, "Ga": 15.4}}, "structure": {"cell": {"a": 12.069, "c": 2.863}, "sites": [["Ag", "18f", 0.0405, 0.2318, 0.7238], ["Ga", "3a", 0, 0, 0]], "relaxed_in": "r²SCAN", "starting_structure": "a guess, made by putting other elements into a known structure and scaling its cell"}, "ground_state": {"method": "r²SCAN", "program": "our DFT code", "energy_above_hull_meV_per_atom": 32, "magnetic_order": "none"}, "run_times": {"this_property": ["Our DFT code, r²SCAN single point with Bader charges (7 atoms, 875 k-points): 28 s on 4 vCPUs (AMD EPYC)."]}}